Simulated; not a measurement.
{"formula": "Cs4GeBr6", "space_group": "R-3c", "property": "orbital make-up of the electronic states", "method": {"name": "r²SCAN+rVV10, with Löwdin's projections of the states", "program": "our DFT code", "known_error": "In our tests on 61 crystals, our DFT code and VASP agreed within 0.05 eV on a centre and 1 point on a share nine times in ten, but another choice of orbitals often changes a share by 10 to 60% of itself, and typically moves a centre by 0.1 eV, or by 0.3 for an early metal's d and 0.7 for a metal's p."}, "notes": ["Our DFT code projects the states on free atoms' orbitals, made orthogonal by Löwdin's method, and our own script averages over energy, so counts and shares are approximate.", "A shell's centre is the mean energy of the middle 80% of its filled states, over all its element's atoms, and its marks are the means around their 10% and 90% points. Its count includes its share of the bonds, so a formally empty shell has one too.", "Energies are from the valence-band top, and states are counted down to −17 eV. A shell may have gaps between its marks, so its centre is a mean and needn't be a level. Weight in a distant band can pull a mark far out, and the centre too.", "The shares of the highest filled and the lowest empty state are means over any states that are degenerate with them. Those within 0.3 eV can differ, since a flatter band nearby can outweigh that state.", "The rest of the states lies in shells that aren't named, such as most elements' outer s, or in no orbital, as between the atoms. Most metals' empty p shells aren't projected on, so their neighbours' counts and shares take in part of that weight.", "The empty d shell of Cs isn't projected on, so the other atoms' shares take in part of that weight.", "These states are calculated without spin–orbit coupling, which would split Br 4p and Cs 5p.", "The remaining notes are on the crystal's structure and ground state.", "The gap of a halide in r²SCAN+rVV10 is typically 25 to 35% too narrow, by our tests."], "values": {"filled_shells": {"Cs 5p": {"electrons_per_atom": 6.0, "centre_eV": -7.25, "lower_mark_eV": -7.4, "upper_mark_eV": -7.1}, "Ge 4s": {"electrons_per_atom": 1.9, "centre_eV": -5.9, "lower_mark_eV": -8.1, "upper_mark_eV": -0.1}, "Ge 4p": {"electrons_per_atom": 1.6, "centre_eV": null, "lower_mark_eV": null, "upper_mark_eV": -2.6}, "Br 4p": {"electrons_per_atom": 5.6, "centre_eV": -1.55, "lower_mark_eV": -2.8, "upper_mark_eV": -0.9}}, "shares_within_0.3_eV_of_the_valence_band_top_percent": {"Br 4p": 75, "Ge 4s": 22, "the rest": 3}, "shares_within_0.3_eV_of_the_conduction_band_bottom_percent": {"Ge 4p": 60, "Br 4p": 18, "the rest": 23}, "shares_of_the_highest_filled_state_percent": {"Br 4p": 77, "Ge 4s": 21, "the rest": 2}, "shares_of_the_lowest_empty_state_percent": {"Ge 4p": 59, "Br 4p": 15, "the rest": 26}}, "structure": {"cell": {"a": 13.378, "c": 17.118}, "sites": [["Cs", "6a", 0, 0, 0.25], ["Cs", "18e", 0.3711, 0, 0.25], ["Ge", "6b", 0, 0, 0], ["Br", "36f", 0.0248, 0.1851, 0.4039]], "relaxed_in": "r²SCAN+rVV10", "starting_structure": "a guess, made by putting other elements into another crystal's structure, and relaxing or resizing it with learned potentials"}, "ground_state": {"method": "r²SCAN+rVV10", "program": "our DFT code", "energy_above_hull_meV_per_atom": 18, "magnetic_order": "none"}, "notes_on_the_results": {"notes": ["Part of Ge 4p lies far down, among the s bands, which pull its lower mark down to −12.8 eV, and can pull its centre too, which comes out at −3.61 eV, so neither is given as a value.", "The highest energy at which Cs 5p holds most of the states is −7.05 eV, and the next band begins 0.05 eV above that."]}, "run_times": {"this_property": ["Our DFT code, r²SCAN+rVV10 single point with density of states (22 atoms, 3×3×3 k-mesh, 6×6×6 k-mesh for the density of states): 59 s on 16 vCPUs (Intel Xeon)."]}}